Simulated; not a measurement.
{"material": "P6₃/mmc Pm(0001) on Fdd2 PtF₄(100)", "family": "metals on semiconductors and insulators", "design": {"substrate": "PtF4", "film": "Pm", "fit": 1}, "method": "Our DFT code. r²SCAN+rVV10 with PAW at 480 eV and a dipole correction, on two stoichiometric slabs that meet at one interface, in vacuum. A metal's slab is about 12 Å thick, and another's about 18 to 22 Å, or less in the densest crystals. The learned potential PET-MAD, with D3, thins the strained film, relaxes each slab's far face, and searches the placings of a few stored endings. It moves a magnetic metal, and some other magnets, only as a whole, and those thin as a usual metal does. For up to three pairs of endings, DFT then relaxes up to 6 Å on each side of the interface, with the rest of the film rigid, and the same atoms of each slab alone. The values are those of the pair with the highest work of separation less the cost of its two cuts, which is the potential's less what the bare slabs gain in DFT. Band edges are the unstrained bulk crystals' in HSE06, plus spin–orbit shifts from r²SCAN in VASP where an element is as heavy as Cu (in a magnet, only with Se, Br, Te or I). They are lined up by the atoms' potentials in each slab's middle, and followed to the interface along any field there. Where a metal's carriers enter r²SCAN's own bands, they are read just behind the relaxed atoms. The crystals were relaxed once beforehand in VASP's r²SCAN+rVV10, and PET-MAD ranked their faces.", "check_against_measurements": {"summary": "The barriers were compared with published measurements on 249 pairs, whatever face was measured and with a pair's two barriers related by its measured gap, and were 0.45 eV off for electrons and 0.53 for holes (root mean square), with the largest misses on wide gaps. Their differences between two substrates under one metal beat predicting none, though for electrons only narrowly without the gaps of over 5 eV, but those between two metals on one substrate didn't: they were 0.44 eV off against 0.38, though 70% of those measured at 0.2 eV or more had the right sign. The works were compared with those of 62 pairs, mostly from liquid drops on ceramics or glass and then raised by 28% (the median by which the solid metals' calculated surface energies exceed their liquids' measured surface tensions), and were 0.76 J/m² too high on average, most of all on nitrides, SiC and diamond, and their differences were worse than predicting none (1.04 against 0.54 J/m²). The dipole is unchecked. Where two metals' barriers were calculated to differ by 0.65 eV or more, the measured difference was typically a third of that, so a ranking of metals is the calculation's, and may not hold in real contacts. The 25 electron barriers that were calculated at 0.6 eV or less, with 1.5 eV or more for holes, were 0.5 eV too low on average. About a fifth of the library was added after this comparison: most of its magnets, ordered alloys and semimetals, every crystal of over 24 atoms, and those with Pr, Nd or a noble gas. Eleven electron barriers with those metals, seven of them Cr's, were then 0.77 eV off, or 0.43 without Cr on BN, which was 2.2 eV too low. Three more were stopped unfinished.", "properties": {"electron barrier": {"bar": "missed, with an error in a change of substrate of 0.63 eV, against a bar of 0.40 and 1.31 for predicting no change", "least_change_taken_as_resolved": "0.65 eV"}, "hole barrier": {"bar": "missed, with an error in a change of substrate of 0.80 eV, against a bar of 0.40 and 1.71 for predicting no change", "least_change_taken_as_resolved": "0.8 eV"}}, "failed": {"a barrier's change between two metals on one substrate": "an error of 0.44 eV, against a bar of 0.40 and 0.38 for predicting no change", "work of separation": "an error in a change of 1.04 J/m², against a bar of 0.45 and 0.54 for predicting no change"}}, "known_limit": "Against measurements of liquid metals on crystals with a gap, this method's works of separation did worse than predicting no change. They are those of ideal, clean faces, and can be many times the measured ones, above all on diamond, SiC and nitrides.", "no_result": "In the learned potential PET-MAD the two crystals' atoms mix at once, so the search found no abrupt interface.", "run_times": ["HSE06 band edges of a bulk crystal in our DFT code (10 atoms): 19 s on 16 vCPUs (AMD EPYC).", "r²SCAN+rVV10 potentials and edges of a bulk crystal in our DFT code (10 atoms): 12 s on 16 vCPUs (AMD EPYC)."]}